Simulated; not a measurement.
{"series": "Ordered monolayers: R–PO(OH)₂ → RPO₃H* + ½ H₂; bare Pt(111); 3.00 molecules per nm²", "what_changes": "the tail", "about": "These values are gathered from the members' own records, and the series may have further members that aren't given here. A pair of members is compared in the methods that have both. The methods disagree on it if two put it in opposite orders, each by more than any stated margin, and it's otherwise too close to tell if one is within that margin. Signs are counted likewise. A percentage is null where the mean size is within the margin. Agreement between methods doesn't show that they're right.", "quantities": [{"quantity": "the energy of the equation, per molecule, in eV", "methods_and_checks": ["Plane-wave PAW DFT in VASP 6.6.1, at 0 K with no vibrations. rev-vdW-DF2 relaxed the structures, and r²SCAN+rVV10, optB88-vdW and BEEF-vdW are single points on those. These calculations missed our marks against measured monolayers, as their changes of work function are off by 69 to 87%, mostly too negative, and their energies are unchecked. A second, harder search of 55 random layers found a packing over 0.1 eV lower for 3 of them, by up to 0.3 eV (16%). It moved their changes of work function, which depend strongly on the packing, by about 0.14 eV (12%) on average, and by up to 1.6 eV."], "members": [{"member": "R = 1H,1H,2H,2H-perfluorohexyl", "rev-vdW-DF2": -1.21, "r²SCAN+rVV10": -1.55, "optB88-vdW": -1.57, "BEEF-vdW": -0.8}, {"member": "R = pentafluorophenyl", "rev-vdW-DF2": -1.04, "r²SCAN+rVV10": -1.29, "optB88-vdW": -1.27, "BEEF-vdW": -0.6}, {"member": "R = 1H,1H,2H,2H-perfluorodecyl", "rev-vdW-DF2": -1.45, "r²SCAN+rVV10": -1.91, "optB88-vdW": -2.05, "BEEF-vdW": -1.12}], "agreement": {"margin": 0.1, "all methods": {"on_each_member's_sign": {"agree": 3, "disagree": 0}, "on_each_pair's_order": {"agree": 3, "disagree": 0}}, "r²SCAN+rVV10 against rev-vdW-DF2": {"on_each_member's_sign": {"agree": 3, "disagree": 0}, "on_each_pair's_order": {"agree": 3, "disagree": 0}, "mean_difference": -0.35, "mean_absolute_difference_as_percent_of_the_mean_size": 28.4, "mean_absolute_difference_in_changes_between_members_as_percent_of_their_mean_size": 51.2}, "optB88-vdW against rev-vdW-DF2": {"on_each_member's_sign": {"agree": 3, "disagree": 0}, "on_each_pair's_order": {"agree": 3, "disagree": 0}, "mean_difference": -0.397, "mean_absolute_difference_as_percent_of_the_mean_size": 32.2, "mean_absolute_difference_in_changes_between_members_as_percent_of_their_mean_size": 90.2}, "BEEF-vdW against rev-vdW-DF2": {"on_each_member's_sign": {"agree": 3, "disagree": 0}, "on_each_pair's_order": {"agree": 3, "disagree": 0}, "mean_difference": 0.393, "mean_absolute_difference_as_percent_of_the_mean_size": 31.9, "mean_absolute_difference_in_changes_between_members_as_percent_of_their_mean_size": 26.8}}}, {"quantity": "the change of work function, in eV", "methods_and_checks": ["Plane-wave PAW DFT in VASP 6.6.1, at 0 K with no vibrations. rev-vdW-DF2 relaxed the structures, and r²SCAN+rVV10, optB88-vdW and BEEF-vdW are single points on those. These calculations missed our marks against measured monolayers, as their changes of work function are off by 69 to 87%, mostly too negative, and their energies are unchecked. A second, harder search of 55 random layers found a packing over 0.1 eV lower for 3 of them, by up to 0.3 eV (16%). It moved their changes of work function, which depend strongly on the packing, by about 0.14 eV (12%) on average, and by up to 1.6 eV."], "members": [{"member": "R = 1H,1H,2H,2H-perfluorohexyl", "rev-vdW-DF2": -0.15, "r²SCAN+rVV10": -0.11, "optB88-vdW": -0.11, "BEEF-vdW": 0.03}, {"member": "R = pentafluorophenyl", "rev-vdW-DF2": -0.37, "r²SCAN+rVV10": -0.37, "optB88-vdW": -0.33, "BEEF-vdW": -0.16}, {"member": "R = 1H,1H,2H,2H-perfluorodecyl", "rev-vdW-DF2": -0.15, "r²SCAN+rVV10": -0.11, "optB88-vdW": -0.1, "BEEF-vdW": 0.02}], "agreement": {"margin": 0.3, "all methods": {"on_each_member's_sign": {"agree": 0, "disagree": 0, "too_close_to_tell": 3}, "on_each_pair's_order": {"agree": 0, "disagree": 0, "too_close_to_tell": 3}}, "r²SCAN+rVV10 against rev-vdW-DF2": {"on_each_member's_sign": {"agree": 1, "disagree": 0, "too_close_to_tell": 2}, "on_each_pair's_order": {"agree": 0, "disagree": 0, "too_close_to_tell": 3}, "mean_difference": 0.0267, "mean_absolute_difference_as_percent_of_the_mean_size": null, "mean_absolute_difference_in_changes_between_members_as_percent_of_their_mean_size": null}, "optB88-vdW against rev-vdW-DF2": {"on_each_member's_sign": {"agree": 1, "disagree": 0, "too_close_to_tell": 2}, "on_each_pair's_order": {"agree": 0, "disagree": 0, "too_close_to_tell": 3}, "mean_difference": 0.0433, "mean_absolute_difference_as_percent_of_the_mean_size": null, "mean_absolute_difference_in_changes_between_members_as_percent_of_their_mean_size": null}, "BEEF-vdW against rev-vdW-DF2": {"on_each_member's_sign": {"agree": 0, "disagree": 0, "too_close_to_tell": 3}, "on_each_pair's_order": {"agree": 0, "disagree": 0, "too_close_to_tell": 3}, "mean_difference": 0.187, "mean_absolute_difference_as_percent_of_the_mean_size": null, "mean_absolute_difference_in_changes_between_members_as_percent_of_their_mean_size": null}}}]}